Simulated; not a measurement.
{"series": "Interstitial S at the ⟨100⟩ edge dislocation in bcc elements", "what_changes": "the host", "about": "These values are gathered from the members' own records, and the series may have further members that aren't given here. A pair of members is compared in the methods that have both. The methods disagree on it if two put it in opposite orders, each by more than any stated margin, and it's otherwise too close to tell if one is within that margin. Signs are counted likewise. A percentage is null where the mean size is within the margin. Agreement between methods doesn't show that they're right.", "quantities": [{"quantity": "the binding energy at the best place found, in eV (positive for attraction)", "methods_and_checks": ["Plane-wave PAW DFT, on periodic arrays of dislocations 1 to 4 nm apart. PBEsol relaxed the structures, or RPBE those of Fe, Co and Ni, and the other methods are single points. This kind of calculation narrowly missed its check against measurements. r²SCAN gave 9 of 13 bindings within a factor of 1.5 (median error 18%), while H in Al, N in Fe, O in Ta and Ag in Al were 36 to 70% too weak. Differences between like cases had 13 of 16 signs right, but a median error of 53%, where 50% was allowed. That covers only the hosts Al, Fe, Ni, Cu, Ag, Ta and W."], "members": [{"member": "Mo", "PBEsol": 6.17, "r²SCAN": 6.23, "RPBE": 5.77}, {"member": "Ta", "PBEsol": 2.85, "r²SCAN": 2.73, "RPBE": 2.58}, {"member": "W", "PBEsol": 7.87, "r²SCAN": 8.03, "RPBE": 7.48}], "agreement": {"margin": 0.03, "all methods": {"on_each_member's_sign": {"agree": 3, "disagree": 0}, "on_each_pair's_order": {"agree": 3, "disagree": 0}}, "r²SCAN against PBEsol": {"on_each_member's_sign": {"agree": 3, "disagree": 0}, "on_each_pair's_order": {"agree": 3, "disagree": 0}, "mean_difference": 0.0333, "mean_absolute_difference_as_percent_of_the_mean_size": 2.0, "mean_absolute_difference_in_changes_between_members_as_percent_of_their_mean_size": 5.6}, "RPBE against PBEsol": {"on_each_member's_sign": {"agree": 3, "disagree": 0}, "on_each_pair's_order": {"agree": 3, "disagree": 0}, "mean_difference": -0.353, "mean_absolute_difference_as_percent_of_the_mean_size": 6.3, "mean_absolute_difference_in_changes_between_members_as_percent_of_their_mean_size": 2.6}}}]}